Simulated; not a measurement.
{"material": "Pm-3m TmTl(100) on P-42₁m AgYTe₂(001)", "family": "metals on semiconductors and insulators", "design": {"substrate": "AgYTe2", "film": "TmTl", "fit": 1}, "method": "One abrupt interface between two stoichiometric slabs in vacuum, at 0 K, with the film strained to the substrate. Indices are on the axes of each space group's standard setting. Each crystal was relaxed beforehand in r²SCAN+rVV10 in VASP. The learned potential PET-MAD ranked its faces and endings, and with D3 chose the arrangement, and but for magnetic metals and some other magnets set the film's thinning and inner displacements and each slab's far face, which DFT holds as they are. r²SCAN+rVV10 in our DFT code (PAW, 480 eV, dipole correction) relaxed up to 6 Å on each side of the interface, and the same atoms of each slab alone, for up to three pairs of endings. The values are those of the pair with the highest work of separation less the cost of its two cuts, which is the potential's less what the bare slabs gain in DFT. Band edges are those of the unstrained bulk crystals in HSE06, plus any spin–orbit shift from r²SCAN in VASP, lined up by the atoms' potentials in each slab's middle, and followed to the interface along any field there.", "check_against_measurements": {"summary": "The barriers were compared with published measurements on 249 pairs, whatever face was measured and with a pair's two barriers related by its measured gap, and were 0.45 eV off for electrons and 0.53 for holes (root mean square), with the largest misses on wide gaps. Their differences between two substrates under one metal beat predicting none, though for electrons only narrowly without the gaps of over 5 eV, but those between two metals on one substrate didn't: they were 0.44 eV off against 0.38, though 70% of those measured at 0.2 eV or more had the right sign. The works were compared with those of 62 pairs, mostly from liquid drops on ceramics or glass and then raised by 28% (the median by which the solid metals' calculated surface energies exceed their liquids' measured surface tensions), and were 0.76 J/m² too high on average, most of all on nitrides, SiC and diamond, and their differences were worse than predicting none (1.04 against 0.54 J/m²). The dipole is unchecked. Where two metals' barriers were calculated to differ by 0.65 eV or more, the measured difference was typically a third of that, so a ranking of metals is the calculation's, and may not hold in real contacts. The 25 electron barriers that were calculated at 0.6 eV or less, with 1.5 eV or more for holes, were 0.5 eV too low on average. About a fifth of the library was added after this comparison: most of its magnets, ordered alloys and semimetals, every crystal of over 24 atoms, and those with Pr, Nd or a noble gas. Eleven electron barriers with those metals, seven of them Cr's, were then 0.77 eV off, or 0.43 without Cr on BN, which was 2.2 eV too low. Three more were stopped unfinished.", "properties": {"electron barrier": {"bar": "missed, with an error in a change of substrate of 0.63 eV, against a bar of 0.40 and 1.31 for predicting no change", "least_change_taken_as_resolved": "0.65 eV"}, "hole barrier": {"bar": "missed, with an error in a change of substrate of 0.80 eV, against a bar of 0.40 and 1.71 for predicting no change", "least_change_taken_as_resolved": "0.8 eV"}}, "failed": {"a barrier's change between two metals on one substrate": "an error of 0.44 eV, against a bar of 0.40 and 0.38 for predicting no change", "work of separation": "an error in a change of 1.04 J/m², against a bar of 0.45 and 0.54 for predicting no change"}}, "known_limit": "Against measurements of liquid metals on crystals with a gap, this method's works of separation did worse than predicting no change. They are those of ideal, clean faces, and can be many times the measured ones, above all on diamond, SiC and nitrides. Where our DFT code holds a lanthanide's 4f shell in the core, it uses pslibrary's PAW files with an added f projector. That projector was set by agreement with VASP, so a repeat in VASP isn't wholly independent.", "warnings": ["The 4f electrons of Tm are held in the core, as for a trivalent atom, by pslibrary's PAW files with an added f projector that was set by agreement with VASP.", "Nothing tests how far the two crystals would react in time, or whether this interface could be grown. Other faces, endings or oxygen contents can give very different values."], "caution": "Some of these results are doubtful; see the notes after them.", "substrate": {"formula": "AgYTe2", "space_group": "P-42_1m", "lattice_lengths_A": [7.124, 7.124, 4.634], "face": "(001)", "cells_in_the_ending": 1, "outer_planes_before_relaxing": "Te₂, Y at 0.4 Å, Ag₂ at 1.3 Å, Y at 2.3 Å", "on_the_relaxed_bare_face": "each element's outermost atom lies at a depth of 0.0 Å for Te, 0.9 Å for Y and 1.4 Å for Ag", "hse06_gap_eV": 1.44, "r2scan_rvv10_gap_without_spin_orbit_coupling_eV": 1.08, "spin_orbit_coupling_included": true, "bare_ionisation_energy_eV": 5.09, "bare_electron_affinity_eV": 3.65}, "film": {"formula": "TmTl", "space_group": "Pm-3m", "lattice_lengths_A": [3.707, 3.707, 3.707], "face": "(100)", "cells_in_the_ending": 1, "outer_planes_before_relaxing": "Tm, Tl at 1.9 Å", "on_the_relaxed_bare_face": "each element's outermost atom lies at a depth of 0.0 Å for Tm and 2.1 Å for Tl", "note": "The lattice lengths are the unstrained crystal's, and the bare levels the strained film's.", "bare_work_function_eV": 3.45}, "fit": "4 cells of TmTl(100) on 1 of AgYTe₂(001), with [001] along [100], in 50.8 Å² and 72 atoms; the film is strained by −3.9% and −3.9% in the plane and +8.3% along its normal", "values": {"electron_barrier_eV": 0.46, "hole_barrier_eV": 0.97, "work_of_separation_J_per_m2": 1.7, "shortest_distance_across_A": 2.93, "interface_dipole_eV": -0.66}, "standard_errors": {}, "definitions": {"electron_barrier_eV": "The substrate's conduction edge less the Fermi level.", "hole_barrier_eV": "The Fermi level less the substrate's valence edge.", "work_of_separation_J_per_m2": "The energy to part the interface into two relaxed slabs, with the film still strained.", "shortest_distance_across_A": "The shortest distance between an atom of the substrate and one of the film.", "interface_dipole_eV": "How far joining raises the film's levels against the substrate's, from where a common vacuum level puts them."}, "search": ["the learned potential PET-MAD, with D3's dispersion, relaxed 32 placings of 2 pairs of endings, and has a work of separation of 1.58 J/m² for this one", "AgYTe₂ ends, before relaxing and in one cell of its face, in Te₂, Y at 0.4 Å, Ag₂ at 1.3 Å, Y at 2.3 Å", "TmTl ends, before relaxing and in one cell of its face, in Tm, Tl at 1.9 Å", "the potential has no spin, and was given Y in place of Tm"], "other_endings": ["in the same DFT with TmTl ending in Tl, Tm at 1.9 Å, which ranks 1.20 J/m² behind: electron barrier 0.56 eV, hole barrier 0.87 eV, dipole −0.32 eV and work of separation 0.50 J/m², with a bare work function of 3.89 eV for TmTl and Tl–Te nearest across (its joined cell's furthest atom, of Tl, moved 0.47 Å)"], "bonding": "shortest distance across 2.93 Å (Tm–Ag, the film's atom first); contacts within 1.17 times their covalent radii and 0.7 Å of both atoms' shortest: Tm–Ag 3.9 per nm² at 2.93–3.16 Å, Tm–Te 11.8 per nm² at 2.93–3.21 Å, Tm–Y 2.0 per nm² at 3.61 Å", "structure": {"cell_A": [[7.124, 0.0, 0.0], [0.0, 7.124, 0.0], [0.0, 0.0, 51.2]], "symbols": "Te Te Y Ag Ag Y Te Te Te Te Y Ag Ag Y Te Te Te Te Y Ag Ag Y Te Te Te Te Y Ag Ag Y Te Te Te Te Y Ag Ag Y Te Te Tl Tm Tl Tm Tl Tm Tl Tm Tl Tm Tl Tm Tl Tm Tl Tm Tl Tm Tl Tm Tl Tm Tl Tm Tl Tm Tl Tm Tl Tm Tl Tm", "substrate_atoms": 40, "positions_from_the_learned_potential_A": [[2.02, 1.55, 6.76], [5.11, 5.59, 6.76], [7.12, 3.57, 7.62], [0.0, 0.0, 8.12], [3.56, 3.57, 8.11], [3.56, 0.0, 8.92], [1.51, 5.08, 9.59], [5.61, 2.05, 9.59], [2.12, 1.44, 11.45], [5.0, 5.68, 11.45], [0.0, 3.56, 11.84], [0.0, 0.0, 12.78], [3.56, 3.56, 12.78], [3.56, 0.0, 13.71], [1.44, 5.0, 14.1], [5.68, 2.12, 14.1], [2.12, 1.44, 16.09], [5.0, 5.68, 16.09], [0.0, 3.56, 16.47], [0.0, 0.0, 17.41], [3.56, 3.56, 17.41], [3.56, 0.0, 18.35], [1.44, 5.0, 18.73], [5.68, 2.12, 18.73], [2.12, 1.44, 20.72], [5.0, 5.68, 20.72], [0.0, 3.56, 21.11], [0.0, 0.0, 22.04], [3.56, 3.56, 22.04], [3.56, 0.0, 22.98], [1.42, 5.0, 23.38], [5.7, 2.13, 23.39], [2.13, 1.43, 25.34], [4.8, 5.38, 25.2], [0.08, 3.65, 25.84], [6.88, 0.05, 25.36], [3.05, 3.35, 27.3], [3.02, 6.45, 27.35], [0.1, 5.72, 28.3], [5.56, 1.88, 27.66], [6.91, 5.49, 44.44], [5.13, 0.15, 42.52], [6.91, 5.5, 40.48], [5.13, 0.15, 38.4], [6.91, 5.49, 36.39], [5.11, 0.15, 34.2], [6.8, 5.35, 32.2], [5.18, 0.33, 30.18], [3.35, 5.49, 44.44], [1.57, 0.15, 42.52], [3.35, 5.5, 40.48], [1.57, 0.15, 38.4], [3.35, 5.49, 36.39], [1.56, 0.18, 34.27], [3.45, 5.34, 32.19], [1.61, 7.12, 30.61], [6.91, 1.93, 44.44], [5.13, 3.71, 42.52], [6.91, 1.93, 40.48], [5.13, 3.71, 38.4], [6.91, 1.93, 36.39], [5.13, 3.67, 34.37], [6.84, 2.11, 32.08], [4.97, 4.0, 29.76], [3.35, 1.93, 44.44], [1.57, 3.71, 42.52], [3.35, 1.93, 40.48], [1.57, 3.71, 38.4], [3.35, 1.93, 36.39], [1.57, 3.74, 34.25], [3.43, 2.11, 32.07], [1.53, 3.54, 29.89]], "relaxed_positions_A": [[2.02, 1.55, 6.76], [5.11, 5.59, 6.76], [7.12, 3.57, 7.62], [0.0, 0.0, 8.12], [3.56, 3.57, 8.11], [3.56, 0.0, 8.92], [1.51, 5.08, 9.59], [5.61, 2.05, 9.59], [2.12, 1.44, 11.45], [5.0, 5.68, 11.45], [0.0, 3.56, 11.84], [0.0, 0.0, 12.78], [3.56, 3.56, 12.78], [3.56, 0.0, 13.71], [1.44, 5.0, 14.1], [5.68, 2.12, 14.1], [2.12, 1.44, 16.09], [5.0, 5.68, 16.09], [0.0, 3.56, 16.47], [0.0, 0.0, 17.41], [3.56, 3.56, 17.41], [3.56, 0.0, 18.35], [1.44, 5.0, 18.73], [5.68, 2.12, 18.73], [2.12, 1.44, 20.72], [5.0, 5.68, 20.72], [0.0, 3.56, 21.11], [0.0, 0.0, 22.04], [3.56, 3.56, 22.04], [3.56, 0.0, 22.98], [1.41, 5.0, 23.37], [5.71, 2.13, 23.39], [2.13, 1.48, 25.34], [4.79, 5.37, 25.19], [0.09, 3.67, 25.91], [6.88, 0.05, 25.29], [2.98, 3.31, 27.39], [2.97, 6.43, 27.33], [0.07, 5.74, 28.34], [5.45, 1.86, 27.6], [6.91, 5.51, 44.31], [5.13, 0.17, 42.38], [6.92, 5.52, 40.34], [5.13, 0.17, 38.26], [6.91, 5.51, 36.26], [5.1, 0.15, 34.13], [6.8, 5.39, 32.15], [5.13, 0.33, 30.09], [3.35, 5.51, 44.31], [1.57, 0.17, 42.38], [3.35, 5.52, 40.34], [1.57, 0.17, 38.26], [3.35, 5.51, 36.26], [1.55, 0.23, 34.2], [3.46, 5.38, 32.13], [1.61, 7.16, 30.59], [6.91, 1.95, 44.31], [5.13, 3.73, 42.38], [6.92, 1.96, 40.34], [5.13, 3.73, 38.26], [6.91, 1.95, 36.26], [5.16, 3.66, 34.28], [6.85, 2.11, 32.01], [5.03, 3.98, 29.71], [3.35, 1.95, 44.31], [1.57, 3.73, 42.38], [3.35, 1.96, 40.34], [1.57, 3.73, 38.26], [3.35, 1.95, 36.26], [1.58, 3.77, 34.17], [3.44, 2.13, 32.04], [1.59, 3.64, 29.95]], "largest_force_eV_per_A": 0.027}, "notes_on_the_results": {"warnings": ["The joined cell has rearranged, moving an atom of Te in AgYTe₂ by 1.6 Å, and another search could end elsewhere."]}, "run_times": ["structure search with the learned potential PET-MAD and D3 (72 atoms): 115 s on 16 vCPUs (AMD EPYC).", "r²SCAN+rVV10 potentials and edges of a bulk crystal in our DFT code (8 atoms): 6 s on 16 vCPUs (AMD EPYC).", "HSE06 band edges of a bulk crystal in our DFT code (8 atoms): 19 s on 16 vCPUs (AMD EPYC).", "r²SCAN+rVV10 relaxation of a slab in our DFT code, 5 runs (32 to 72 atoms): 24 to 155 s each on 16 vCPUs (AMD EPYC).", "r²SCAN+rVV10 single point of a slab in our DFT code, 5 runs (32 to 72 atoms): 34 to 334 s each on 16 vCPUs (AMD EPYC)."]}